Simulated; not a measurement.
{"material": "P4₁2₁2 SiO₂(001) on Pnma Ba₃GeO(010)", "family": "junctions of semiconductors and insulators", "design": {"substrate": "Ba3GeO", "film": "SiO2 P4_12_12", "fit": 1}, "method": "One abrupt interface between two stoichiometric slabs in vacuum, at 0 K, with the film strained to the substrate. Indices are on the axes of each space group's standard setting. Each crystal was relaxed beforehand in r²SCAN+rVV10 in VASP. The learned potential PET-MAD ranked its faces and endings, and with D3 chose the arrangement, and but for magnetic metals and some other magnets set the film's thinning and inner displacements and each slab's far face, which DFT holds as they are. r²SCAN+rVV10 in our DFT code (PAW, 480 eV, dipole correction) relaxed up to 6 Å on each side of the interface, and the same atoms of each slab alone, for up to three pairs of endings. The values are those of the pair with the highest work of separation less the cost of its two cuts, which is the potential's less what the bare slabs gain in DFT. That pair's bare film is then compared, by its shape, with a table, made once beforehand, of the substrates that this library's calculations relaxed for the same cut of its face. Here the most like of them lies clearly above the lowest in a cell that tiles this one, of those with no more paired anions. So the film is also started from that lowest slab, strained to fit, and relaxed and run in the same way as the search's. It ends 0.38 J/m² lower, so the work of separation, the film's bare levels and the dipole are that film's. The field that carries the film's band edges to the interface in the joined cell is still fitted with the search's own film. Band edges are those of the unstrained bulk crystals in HSE06, plus any spin–orbit shift, lined up by the atoms' potentials in each slab's middle, and followed to the interface along any field there. The spin–orbit shifts of Ba₃GeO are from r²SCAN in VASP. For Ba₃GeO, VASP's first run ended with a residual of over 0.02 in its density, so the shifts are a second's, which left the kinetic energy's density unmixed.", "check_against_measurements": {"summary": "The valence offsets were compared with published measurements on 103 pairs, whatever face was measured, and the conduction offsets on 40, many of them derived from measured gaps. They were 0.91 and 0.93 eV off (root mean square). Half of the valence offsets were within 0.38 eV, but 19 missed by over 1 eV, and the worst by 3.9 eV. Sorted afterwards, those with a face that is said to be made neutral by a partly filled plane, or with a warning of a field, did no better than predicting no change, and those with a gap of over 6 eV were about 1.2 eV off. The work and the dipole are unchecked. About a fifth of the library was added after this comparison: most of its magnets, ordered alloys and semimetals, every crystal of over 24 atoms, and those with Pr, Nd or a noble gas.", "properties": {"valence offset": {"bar": "missed, with a mean error in a change of 0.92 eV, against a bar of 0.35 and 1.76 for predicting no change", "least_change_taken_as_resolved": "0.95 eV"}, "conduction offset": {"bar": "missed, with a mean error in a change of 0.70 eV, against a bar of 0.35 and 1.42 for predicting no change", "least_change_taken_as_resolved": "0.95 eV"}}}, "warnings": ["Nothing tests how far the two crystals would react in time, or whether this interface could be grown. Other faces, endings or oxygen contents can give very different values."], "caution": "Some of these results are doubtful; see the notes after them.", "substrate": {"formula": "Ba3GeO", "space_group": "Pnma", "lattice_lengths_A": [7.586, 10.701, 7.507], "face": "(010)", "cells_in_the_ending": 1, "outer_planes_before_relaxing": "O, Ba₂ at 0.4 Å, Ba₂Ge₂ at 2.7 Å (the cut goes through a plane of O₂, and leaves it partly filled, with O)", "on_the_relaxed_bare_face": "each element's outermost atom lies at a depth of 0.0 Å for O, 0.1 Å for Ba and 2.3 Å for Ge", "hse06_gap_eV": 0.58, "r2scan_rvv10_gap_without_spin_orbit_coupling_eV": 0.47, "spin_orbit_coupling_included": true, "bare_ionisation_energy_eV": 1.93, "bare_electron_affinity_eV": 1.36}, "film": {"formula": "SiO2", "space_group": "P4_12_12", "lattice_lengths_A": [4.954, 4.954, 6.855], "face": "(001)", "cells_in_the_ending": 1, "outer_planes_before_relaxing": "O, Si at 0.4 Å, O at 0.9 Å, O at 1.7 Å", "on_the_relaxed_bare_face": "each element's outermost atom lies at a depth of 0.0 Å for O and 1.4 Å for Si", "note": "The lattice lengths are the unstrained crystal's, and the bare levels the strained film's.", "hse06_gap_eV": 7.56, "r2scan_rvv10_gap_without_spin_orbit_coupling_eV": 6.27, "spin_orbit_coupling_included": false, "bare_ionisation_energy_eV": 10.72, "bare_electron_affinity_eV": 3.16}, "fit": "5 cells of SiO₂(001) on 2 of Ba₃GeO(010), with [2-10] along [101], in 113.9 Å² and 265 atoms; the film is strained by −3.1% and −4.2% in the plane and +0.5% along its normal", "values": {"valence_offset_eV": null, "conduction_offset_eV": null, "work_of_separation_J_per_m2": null, "shortest_distance_across_A": 1.58, "interface_dipole_eV": null, "alignment": null}, "standard_errors": {}, "definitions": {"valence_offset_eV": "The film's valence edge less the substrate's.", "conduction_offset_eV": "The film's conduction edge less the substrate's.", "work_of_separation_J_per_m2": "The energy to part the interface into two relaxed slabs, with the film still strained.", "shortest_distance_across_A": "The shortest distance between an atom of the substrate and one of the film.", "interface_dipole_eV": "How far joining raises the film's levels against the substrate's, from where a common vacuum level puts them."}, "search": ["Ba₃GeO ends, before relaxing and in one cell of its face, in O, Ba₂ at 0.4 Å, Ba₂Ge₂ at 2.7 Å (the cut goes through a plane of O₂, and leaves it partly filled, with O)", "SiO₂ ends, before relaxing and in one cell of its face, in O, Si at 0.4 Å, O at 0.9 Å, O at 1.7 Å", "SiO₂ is chiral, and the search may have laid it in either hand"], "other_endings": null, "bonding": "shortest distance across 1.58 Å (Si–O, the film's atom first); contacts within 1.17 times their covalent radii and 0.7 Å of both atoms' shortest: Si–O 1.8 per nm² at 1.58–1.60 Å, O–Ba 9.7 per nm² at 2.38–3.14 Å, Si–Ba 1.8 per nm² at 3.27–3.36 Å", "structure": {"cell_A": [[7.507, 7.586, 0.0], [-7.507, 7.586, 0.0], [0.0, 0.0, 60.48]], "symbols": "O Ba Ba Ba Ba Ge Ge Ba Ba O O Ba Ba Ba Ba Ge Ge Ba Ba O O Ba Ba Ba Ba Ge Ge Ba Ba O O Ba Ba Ba Ba Ge Ge Ba Ba O O Ba Ba Ba Ba Ge Ge Ba Ba O O Ba Ba Ba Ba Ge Ge Ba Ba O O Ba Ba Ba Ba Ge Ge Ba Ba O O Ba Ba Ba Ba Ge Ge Ba Ba O O Ba Ba Ba Ba Ge Ge Ba Ba O O Ba Ba Ba Ba Ge Ge Ba Ba O O Si O O Si O O Si O O Si O O Si O O Si O O Si O O Si O O Si O O Si O O Si O O Si O O Si O O Si O O Si O O Si O O Si O O Si O O Si O O Si O O Si O O Si O O Si O O Si O O Si O O Si O O Si O O Si O O Si O O Si O O Si O O Si O O Si O O Si O O Si O O Si O O Si O O Si O O Si O O Si O O Si O O Si O O Si O O Si O O Si O O Si O O Si O O Si O O Si O O Si O O Si O O Si O O Si O O Si O O Si O", "substrate_atoms": 100, "positions_from_the_learned_potential_A": [[-3.36, 11.27, 7.56], [-1.81, 12.97, 7.73], [-2.31, 9.26, 7.62], [-6.84, 7.73, 9.88], [2.91, 3.92, 9.7], [-0.3, 11.01, 9.86], [3.86, 7.31, 9.96], [-2.17, 9.23, 12.11], [-1.66, 12.98, 12.09], [-7.45, 7.57, 12.44], [3.68, 3.78, 12.54], [2.14, 5.96, 12.93], [1.61, 2.16, 12.93], [6.97, 7.48, 15.2], [-3.21, 11.27, 15.2], [0.07, 4.03, 15.2], [-3.82, 7.82, 15.2], [1.61, 2.16, 17.48], [2.14, 5.96, 17.48], [3.75, 3.79, 17.88], [0.0, 0.0, 17.88], [-1.61, 13.01, 18.28], [-2.14, 9.22, 18.28], [-6.97, 7.69, 20.56], [3.21, 3.9, 20.56], [-0.07, 11.14, 20.56], [3.82, 7.35, 20.56], [-2.14, 9.22, 22.83], [-1.61, 13.01, 22.83], [0.0, 0.0, 23.23], [3.75, 3.79, 23.23], [2.14, 5.96, 23.63], [1.61, 2.16, 23.63], [6.97, 7.48, 25.91], [-3.21, 11.27, 25.91], [0.07, 4.03, 25.91], [-3.82, 7.82, 25.91], [1.61, 2.16, 28.18], [2.14, 5.96, 28.18], [3.89, 3.93, 28.38], [-0.05, 0.07, 28.39], [-1.67, 13.15, 29.17], [-2.23, 9.31, 29.01], [0.83, 0.91, 32.24], [3.37, 4.32, 32.08], [-0.88, 10.75, 31.59], [3.77, 7.62, 31.01], [-2.39, 8.39, 33.46], [-0.78, 11.83, 34.82], [-4.8, 9.21, 33.94], [-3.36, 3.68, 7.56], [-1.81, 5.38, 7.73], [5.2, 9.26, 7.62], [0.66, 7.73, 9.88], [2.91, 11.51, 9.7], [-0.3, 3.42, 9.86], [-3.65, 7.31, 9.96], [5.33, 9.23, 12.11], [-1.66, 5.4, 12.09], [0.06, 7.57, 12.44], [3.68, 11.37, 12.54], [-5.36, 5.96, 12.93], [1.61, 9.75, 12.93], [-0.54, 7.48, 15.2], [-3.21, 3.69, 15.2], [0.07, 11.61, 15.2], [3.68, 7.82, 15.2], [1.61, 9.75, 17.48], [-5.36, 5.96, 17.48], [3.75, 11.38, 17.88], [-0.0, 7.59, 17.88], [-1.61, 5.42, 18.28], [5.36, 9.22, 18.28], [0.54, 7.69, 20.56], [3.21, 11.48, 20.56], [-0.07, 3.56, 20.56], [-3.68, 7.35, 20.56], [5.36, 9.22, 22.83], [-1.61, 5.42, 22.83], [-0.0, 7.59, 23.23], [3.75, 11.38, 23.23], [-5.36, 5.96, 23.63], [1.61, 9.75, 23.63], [-0.54, 7.48, 25.91], [-3.21, 3.69, 25.91], [0.07, 11.61, 25.91], [3.68, 7.82, 25.91], [1.61, 9.75, 28.18], [-5.36, 5.96, 28.18], [3.68, 11.38, 28.41], [-0.04, 7.66, 28.53], [-1.72, 5.5, 28.92], [5.47, 9.41, 29.08], [0.6, 7.56, 31.27], [2.3, 11.7, 31.65], [0.39, 3.86, 30.75], [-3.8, 7.05, 30.99], [4.18, 8.94, 33.92], [-1.37, 4.77, 33.32], [3.69, 11.4, 34.14], [-1.89, 8.48, 52.92], [-2.59, 4.96, 52.16], [-5.5, 6.57, 52.02], [-3.14, 6.04, 51.09], [-4.54, 6.75, 50.73], [-4.28, 8.3, 50.35], [-5.19, 6.07, 49.41], [-4.39, 9.22, 49.03], [-1.43, 7.96, 48.64], [-3.73, 8.56, 47.72], [-2.35, 7.85, 47.31], [-2.61, 6.32, 46.9], [-1.71, 8.55, 46.01], [-2.5, 5.38, 45.6], [-5.47, 6.62, 45.19], [-3.17, 6.01, 44.27], [-4.56, 6.72, 43.87], [-4.3, 8.26, 43.46], [-5.19, 6.03, 42.56], [-4.4, 9.2, 42.15], [-1.43, 7.95, 41.75], [-3.73, 8.56, 40.83], [-2.35, 7.85, 40.42], [-2.53, 6.29, 40.09], [-1.7, 8.55, 39.08], [-2.4, 5.36, 38.8], [-5.45, 6.62, 38.13], [-2.96, 6.18, 37.52], [-4.35, 6.75, 36.96], [-4.19, 8.27, 36.44], [-4.61, 5.93, 35.61], [-4.88, 9.42, 35.51], [0.14, 6.96, 33.91], [1.11, 2.41, 52.92], [0.41, 14.06, 52.16], [5.01, 8.09, 52.02], [7.37, 7.55, 51.09], [5.97, 8.27, 50.73], [-1.28, 2.23, 50.35], [5.32, 7.59, 49.41], [-1.39, 3.15, 49.03], [1.57, 1.9, 48.64], [-0.73, 2.49, 47.72], [0.66, 1.79, 47.31], [-7.11, 7.84, 46.9], [1.29, 2.48, 46.01], [0.5, 14.48, 45.6], [5.04, 8.14, 45.19], [7.34, 7.53, 44.27], [5.95, 8.24, 43.87], [-1.29, 2.19, 43.46], [5.32, 7.55, 42.56], [-1.4, 3.13, 42.15], [1.57, 1.89, 41.75], [-0.73, 2.49, 40.83], [0.66, 1.79, 40.42], [-7.08, 7.85, 39.89], [1.23, 2.49, 39.09], [0.54, 14.42, 38.64], [4.99, 7.94, 38.4], [-0.27, 14.84, 37.29], [5.82, 7.98, 37.03], [-1.44, 1.94, 36.62], [5.08, 7.34, 35.72], [-0.36, 2.57, 35.6], [1.12, 2.06, 36.02], [-0.39, 13.04, 52.92], [-1.09, 9.51, 52.16], [-4.0, 11.12, 52.02], [-1.64, 10.59, 51.09], [-3.04, 11.3, 50.73], [4.72, 5.26, 50.35], [-3.69, 10.62, 49.41], [4.62, 6.19, 49.03], [0.07, 12.52, 48.64], [5.28, 5.53, 47.72], [-0.84, 12.41, 47.31], [-1.11, 10.87, 46.9], [-0.21, 13.1, 46.01], [-1.0, 9.93, 45.6], [3.53, 3.59, 45.19], [-1.67, 10.56, 44.27], [-3.06, 11.28, 43.87], [4.71, 5.22, 43.46], [-3.69, 10.58, 42.56], [4.61, 6.16, 42.15], [0.07, 12.51, 41.75], [5.28, 5.53, 40.83], [-0.84, 12.41, 40.42], [-1.09, 10.88, 39.94], [-0.12, 13.04, 39.12], [-1.0, 9.94, 38.64], [-3.94, 11.03, 38.57], [-1.74, 10.65, 37.33], [-3.22, 11.31, 37.17], [4.37, 5.28, 36.79], [-3.9, 10.68, 35.85], [4.03, 6.02, 35.3], [1.31, 12.47, 33.88], [2.61, 6.97, 52.92], [1.91, 3.44, 52.16], [-1.0, 5.05, 52.02], [1.36, 4.52, 51.09], [-0.04, 5.24, 50.73], [0.22, 6.78, 50.35], [-0.69, 4.55, 49.41], [0.11, 7.71, 49.03], [3.07, 6.45, 48.64], [0.77, 7.05, 47.72], [2.16, 6.34, 47.31], [1.89, 4.8, 46.9], [2.79, 7.03, 46.01], [2.0, 3.86, 45.6], [-0.97, 5.11, 45.19], [1.33, 4.49, 44.27], [-0.05, 5.21, 43.87], [0.21, 6.74, 43.46], [-0.69, 4.51, 42.56], [0.1, 7.68, 42.15], [3.07, 6.44, 41.75], [0.77, 7.05, 40.83], [2.16, 6.34, 40.42], [1.9, 4.78, 40.14], [2.68, 7.02, 39.06], [2.03, 3.85, 38.86], [-0.88, 5.0, 38.38], [1.52, 4.58, 37.52], [0.07, 5.13, 37.09], [0.17, 6.63, 36.54], [-0.44, 4.2, 35.84], [0.95, 7.27, 35.25], [2.53, 6.81, 35.32], [-3.4, 3.93, 52.92], [3.41, 7.99, 52.16], [0.5, 9.6, 52.02], [2.87, 9.07, 51.09], [1.47, 9.79, 50.73], [1.72, 11.33, 50.35], [0.81, 9.11, 49.41], [1.61, 12.26, 49.03], [-2.93, 3.41, 48.64], [2.27, 11.6, 47.72], [3.66, 10.89, 47.31], [3.4, 9.35, 46.9], [-3.21, 4.0, 46.01], [3.5, 8.42, 45.6], [0.53, 9.66, 45.19], [2.83, 9.05, 44.27], [1.45, 9.76, 43.87], [1.71, 11.29, 43.46], [0.81, 9.07, 42.56], [1.6, 12.23, 42.15], [-2.93, 3.4, 41.75], [2.27, 11.6, 40.83], [3.66, 10.89, 40.42], [3.38, 9.35, 39.99], [-3.21, 4.01, 39.1], [3.47, 8.38, 38.73], [0.5, 9.77, 38.05], [2.91, 9.09, 37.37], [1.54, 9.75, 36.82], [1.8, 11.22, 36.16], [0.97, 8.9, 35.54], [2.48, 12.12, 34.92], [-0.78, 2.27, 34.09]], "relaxed_positions_A": [[-3.36, 11.27, 7.56], [-1.81, 12.97, 7.73], [-2.31, 9.26, 7.62], [-6.84, 7.73, 9.88], [2.91, 3.92, 9.7], [-0.3, 11.01, 9.86], [3.86, 7.31, 9.96], [-2.17, 9.23, 12.11], [-1.66, 12.98, 12.09], [-7.45, 7.57, 12.44], [3.68, 3.78, 12.54], [2.14, 5.96, 12.93], [1.61, 2.16, 12.93], [6.97, 7.48, 15.2], [-3.21, 11.27, 15.2], [0.07, 4.03, 15.2], [-3.82, 7.82, 15.2], [1.61, 2.16, 17.48], [2.14, 5.96, 17.48], [3.75, 3.79, 17.88], [0.0, 0.0, 17.88], [-1.61, 13.01, 18.28], [-2.14, 9.22, 18.28], [-6.97, 7.69, 20.56], [3.21, 3.9, 20.56], [-0.07, 11.14, 20.56], [3.82, 7.35, 20.56], [-2.14, 9.22, 22.83], [-1.61, 13.01, 22.83], [0.0, 0.0, 23.23], [3.75, 3.79, 23.23], [2.14, 5.96, 23.63], [1.61, 2.16, 23.63], [6.97, 7.48, 25.91], [-3.21, 11.27, 25.91], [0.07, 4.03, 25.91], [-3.82, 7.82, 25.91], [1.61, 2.16, 28.18], [2.14, 5.96, 28.18], [3.87, 3.94, 28.44], [-0.05, 0.06, 28.39], [-1.62, 13.19, 29.13], [-2.25, 9.32, 28.96], [0.86, 0.88, 32.27], [3.4, 4.48, 31.83], [-0.83, 10.78, 31.51], [3.66, 7.67, 30.91], [-2.43, 8.42, 33.43], [-0.84, 11.73, 34.56], [-4.83, 9.06, 34.03], [-3.36, 3.68, 7.56], [-1.81, 5.38, 7.73], [5.2, 9.26, 7.62], [0.66, 7.73, 9.88], [2.91, 11.51, 9.7], [-0.3, 3.42, 9.86], [-3.65, 7.31, 9.96], [5.33, 9.23, 12.11], [-1.66, 5.4, 12.09], [0.06, 7.57, 12.44], [3.68, 11.37, 12.54], [-5.36, 5.96, 12.93], [1.61, 9.75, 12.93], [-0.54, 7.48, 15.2], [-3.21, 3.69, 15.2], [0.07, 11.61, 15.2], [3.68, 7.82, 15.2], [1.61, 9.75, 17.48], [-5.36, 5.96, 17.48], [3.75, 11.38, 17.88], [0.0, 7.59, 17.88], [-1.61, 5.42, 18.28], [5.36, 9.22, 18.28], [0.54, 7.69, 20.56], [3.21, 11.48, 20.56], [-0.07, 3.56, 20.56], [-3.68, 7.35, 20.56], [5.36, 9.22, 22.83], [-1.61, 5.42, 22.83], [0.0, 7.59, 23.23], [3.75, 11.38, 23.23], [-5.36, 5.96, 23.63], [1.61, 9.75, 23.63], [-0.54, 7.48, 25.91], [-3.21, 3.69, 25.91], [0.07, 11.61, 25.91], [3.68, 7.82, 25.91], [1.61, 9.75, 28.18], [-5.36, 5.96, 28.18], [3.67, 11.4, 28.42], [-0.06, 7.65, 28.54], [-1.72, 5.51, 28.89], [5.49, 9.43, 29.03], [0.51, 7.58, 31.24], [2.39, 11.69, 31.62], [0.34, 3.86, 30.78], [-3.73, 7.06, 30.99], [4.24, 8.93, 33.82], [-1.37, 4.8, 33.32], [3.7, 11.4, 34.22], [-1.9, 8.46, 52.93], [-2.59, 4.94, 52.16], [-5.5, 6.55, 52.03], [-3.14, 6.02, 51.1], [-4.54, 6.73, 50.74], [-4.29, 8.28, 50.36], [-5.19, 6.05, 49.42], [-4.39, 9.2, 49.04], [-1.43, 7.95, 48.65], [-3.73, 8.54, 47.72], [-2.35, 7.83, 47.32], [-2.61, 6.3, 46.91], [-1.71, 8.53, 46.01], [-2.51, 5.36, 45.6], [-5.48, 6.6, 45.2], [-3.17, 5.99, 44.28], [-4.56, 6.7, 43.87], [-4.3, 8.24, 43.46], [-5.19, 6.01, 42.56], [-4.4, 9.18, 42.16], [-1.43, 7.93, 41.76], [-3.73, 8.54, 40.83], [-2.35, 7.83, 40.43], [-2.55, 6.27, 40.11], [-1.68, 8.54, 39.11], [-2.4, 5.35, 38.8], [-5.44, 6.56, 38.21], [-2.97, 6.15, 37.53], [-4.37, 6.74, 37.0], [-4.22, 8.28, 36.59], [-4.67, 5.95, 35.65], [-4.88, 9.39, 35.57], [0.13, 6.98, 33.95], [1.11, 2.39, 52.93], [0.41, 14.04, 52.16], [5.01, 8.07, 52.03], [7.37, 7.53, 51.1], [5.97, 8.25, 50.74], [-1.28, 2.21, 50.36], [5.32, 7.57, 49.42], [-1.39, 3.13, 49.04], [1.57, 1.88, 48.65], [-0.73, 2.48, 47.72], [0.66, 1.77, 47.32], [-7.12, 7.82, 46.91], [1.29, 2.46, 46.01], [0.5, 14.47, 45.6], [5.03, 8.12, 45.2], [7.34, 7.51, 44.28], [5.95, 8.22, 43.87], [-1.29, 2.17, 43.46], [5.32, 7.53, 42.56], [-1.4, 3.11, 42.16], [1.57, 1.87, 41.76], [-0.73, 2.48, 40.83], [0.66, 1.77, 40.43], [-7.07, 7.82, 39.94], [1.24, 2.48, 39.12], [0.54, 14.41, 38.66], [5.01, 7.98, 38.45], [-0.26, 14.87, 37.33], [5.83, 8.02, 37.06], [-1.4, 1.98, 36.71], [5.05, 7.4, 35.79], [-0.34, 2.59, 35.64], [1.14, 2.13, 36.1], [-0.39, 13.02, 52.93], [-1.09, 9.49, 52.16], [-4.0, 11.1, 52.03], [-1.64, 10.57, 51.1], [-3.04, 11.28, 50.74], [4.72, 5.24, 50.36], [-3.69, 10.6, 49.42], [4.61, 6.17, 49.04], [0.07, 12.5, 48.65], [5.27, 5.51, 47.72], [-0.85, 12.39, 47.32], [-1.11, 10.85, 46.91], [-0.21, 13.08, 46.01], [-1.0, 9.91, 45.6], [3.53, 3.57, 45.2], [-1.67, 10.54, 44.28], [-3.06, 11.26, 43.87], [4.71, 5.2, 43.46], [-3.69, 10.56, 42.56], [4.61, 6.14, 42.16], [0.07, 12.49, 41.76], [5.27, 5.51, 40.83], [-0.85, 12.39, 40.43], [-1.08, 10.85, 39.99], [-0.14, 13.04, 39.14], [-0.99, 9.93, 38.66], [-3.93, 11.02, 38.57], [-1.71, 10.63, 37.36], [-3.19, 11.3, 37.16], [4.39, 5.28, 36.83], [-3.86, 10.64, 35.85], [4.05, 6.04, 35.34], [1.32, 12.45, 33.88], [2.61, 6.95, 52.93], [1.91, 3.42, 52.16], [-1.0, 5.03, 52.03], [1.36, 4.5, 51.1], [-0.04, 5.22, 50.74], [0.22, 6.76, 50.36], [-0.69, 4.53, 49.42], [0.11, 7.69, 49.04], [3.07, 6.43, 48.65], [0.77, 7.03, 47.72], [2.16, 6.32, 47.32], [1.89, 4.78, 46.91], [2.79, 7.01, 46.01], [2.0, 3.84, 45.6], [-0.97, 5.09, 45.2], [1.33, 4.47, 44.28], [-0.06, 5.19, 43.87], [0.21, 6.72, 43.46], [-0.69, 4.49, 42.56], [0.1, 7.66, 42.16], [3.07, 6.42, 41.76], [0.77, 7.03, 40.83], [2.16, 6.32, 40.43], [1.92, 4.75, 40.17], [2.7, 7.01, 39.09], [2.05, 3.83, 38.86], [-0.86, 5.02, 38.43], [1.53, 4.61, 37.55], [0.07, 5.15, 37.12], [0.18, 6.66, 36.59], [-0.44, 4.23, 35.88], [0.96, 7.27, 35.28], [2.53, 6.79, 35.36], [-3.4, 3.91, 52.93], [3.41, 7.97, 52.16], [0.5, 9.58, 52.03], [2.86, 9.05, 51.1], [1.46, 9.77, 50.74], [1.72, 11.31, 50.36], [0.81, 9.09, 49.42], [1.61, 12.24, 49.04], [-2.94, 3.39, 48.65], [2.27, 11.58, 47.72], [3.66, 10.87, 47.32], [3.39, 9.34, 46.91], [-3.21, 3.98, 46.01], [3.5, 8.4, 45.6], [0.53, 9.64, 45.2], [2.83, 9.03, 44.28], [1.45, 9.74, 43.87], [1.71, 11.27, 43.46], [0.81, 9.05, 42.56], [1.6, 12.21, 42.16], [-2.93, 3.38, 41.76], [2.27, 11.58, 40.83], [3.66, 10.87, 40.43], [3.37, 9.33, 40.04], [-3.19, 3.98, 39.13], [3.48, 8.38, 38.74], [0.53, 9.75, 38.12], [2.92, 9.11, 37.41], [1.55, 9.77, 36.85], [1.8, 11.24, 36.22], [0.99, 8.9, 35.59], [2.46, 12.12, 34.95], [-0.75, 2.25, 34.15]], "largest_force_eV_per_A": 0.035}, "notes_on_the_results": {"warnings": ["Ba₃GeO's bare levels, and so the dipole, are those of its partly filled plane, and may be far from a real surface's. So may the line-up, where the crystals hardly bond.", "Alone, the slab of SiO₂ has states deep in its gap, as a face that isn't fully reconstructed does. Its bare levels, the dipole and the work may therefore be far from a real surface's, and so may the line-up where the crystals hardly bond.", "The joined cell has next to no gap in r²SCAN, so the offsets depend on how the states there are filled.", "The joined cell has rearranged, moving an atom of O in Ba₃GeO by 2.6 Å and an atom of O in SiO₂ by 2.6 Å, and another search could end elsewhere.", "The crystals have begun to react or mix, and the values include that. These atoms have lost at least half of their shortest bonds to their own crystal, and are bonded to the other: 1 Ba of Ba₃GeO (from O to O).", "Alone, the slab of SiO₂ has rearranged, moving an atom of O by 2.7 Å. Its bare levels are that slab's, and the work is measured against it.", "The joined cell is the search's own, and wasn't started again from the lower bare film, so it may not be the lowest. A lower one would have a higher work, and could have another line-up and dipole.", "The comparison with measurements had each search's own bare slabs and joined cell, so it doesn't test a work that is found this way."], "why_null": "Values of valence_offset_eV, conduction_offset_eV, interface_dipole_eV, alignment, other_endings and work_of_separation_J_per_m2 that aren't known to be sound are left out."}, "run_times": ["structure search with the learned potential PET-MAD and D3 (265 atoms): 1,323 s on 16 vCPUs (AMD EPYC).", "r²SCAN+rVV10 potentials and edges of a bulk crystal in our DFT code, 2 runs (12 to 20 atoms): 4 to 20 s each on 16 vCPUs (AMD EPYC, Intel Xeon).", "HSE06 band edges of a bulk crystal in our DFT code (20 atoms): 7 s on 60 vCPUs (AMD EPYC).", "HSE06 band edges of a bulk crystal in our DFT code (12 atoms): 8 s on 16 vCPUs (AMD EPYC).", "r²SCAN+rVV10 relaxation of a slab in our DFT code, 4 runs (165 to 265 atoms): 390 to 1,772 s each on 16 vCPUs (Intel Xeon).", "r²SCAN+rVV10 single point of a slab in our DFT code, 4 runs (165 to 265 atoms): 65 to 297 s each on 16 vCPUs (Intel Xeon).", "r²SCAN+rVV10 relaxation of a slab in our DFT code (100 atoms): 1,010 s on 16 vCPUs (Intel Xeon).", "r²SCAN+rVV10 single point of a slab in our DFT code (100 atoms): 394 s on 16 vCPUs (Intel Xeon).", "r²SCAN+rVV10 relaxation of the film that starts from the table's slab in our DFT code (165 atoms): 750 s on 16 vCPUs (Intel Xeon).", "r²SCAN+rVV10 single point of the film that starts from the table's slab in our DFT code (165 atoms): 206 s on 16 vCPUs (Intel Xeon).", "HSE06 band edges of Ba₃GeO, at listed points and over the zone, in our DFT code (20 atoms): 30 s on 16 vCPUs (AMD EPYC).", "HSE06 band edges of SiO₂, at listed points and over the zone, in our DFT code (12 atoms): 13 s on 16 vCPUs (AMD EPYC)."]}